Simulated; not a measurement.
{"formula": "Bi4Po2O9Br2", "space_group": "P4mm", "property": "band gap", "method": {"name": "HSE06, without phonons or spin–orbit coupling, but for the values that name the coupling", "program": "dft", "known_error": "In our tests on 56 compounds of Tl, Pb or Bi, HSE06 without spin–orbit coupling missed the measured gap by 0.5 eV on average, and was usually too wide."}, "notes": ["HSE06's band edges were sought on its k-mesh, at points where the ground state's bands lie at or near their edges, and where its own levels pointed to a narrower gap. So a place that symmetry doesn't fix is usually taken from those bands, and is only rough.", "The change that spin–orbit coupling makes to the gap is from HSE06 made self-consistent with it.", "In our tests on 16 gaps under 4 eV, HSE06 with the coupling was 0.2 eV narrower than measured on average, and it can be 1 eV narrower in an ionic crystal.", "Coordinates of k are in the reciprocal axes of the conventional cell.", "The remaining notes are on the crystal's structure and ground state.", "Nearly all the compounds of Po from which the hull is built are copies of like elements' compounds, so a missing competing phase is likelier than usual."], "structure": {"cell": {"a": 5.612, "c": 9.194}, "sites": [["Bi", "1a", 0, 0, 0], ["Bi", "1b", 0.5, 0.5, 0.0264], ["Bi", "2c", 0.5, 0, 0.7521], ["Po", "1a", 0, 0, 0.5045], ["Po", "1b", 0.5, 0.5, 0.4507], ["O", "1a", 0, 0, 0.7211], ["O", "4d", 0.261, 0.261, 0.9014], ["O", "4d", 0.2689, 0.2689, 0.5618], ["Br", "2c", 0.5, 0, 0.236]], "relaxed_in": "r²SCAN+rVV10", "starting_structure": "a guess, made by putting other elements into another crystal's structure, with its cell estimated from like compounds, by learned potentials and a fit to DFT's volumes"}, "values": {"band_gap_eV": 2.75, "gap_type": "indirect", "valence_top_at": "near k = (0.32, 0.32, 0.02)", "conduction_bottom_at": "Γ", "least_direct_gap_eV": 3.09, "least_direct_gap_at": "Γ", "band_gap_with_spin_orbit_eV": 2.53, "least_direct_gap_with_spin_orbit_eV": 2.88}, "ground_state": {"method": "r²SCAN+rVV10", "program": "dft", "energy_above_hull_meV_per_atom": 27, "band_gap_eV": 2.14, "band_gap_with_spin_orbit_eV": 1.94, "magnetic_order": "none"}, "run_times": {"this_property": ["HSE06 single point with band energies, 2 runs (17 atoms): 34 s (18 k-points, bands at 1 k-point) and 41 s (32 k-points, bands at 3 k-points) on 16 vCPUs (Intel Xeon).", "HSE06+SOC single point with band energies (17 atoms, 18 k-points, bands at 1 k-point): 3.1 min on 32 vCPUs (Intel Xeon).", "Together these used 2.0 vCPU-hours."]}}